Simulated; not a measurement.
{"material": "Fm-3m TaC(100) on R-3m CdCN₂(11-20)", "family": "metals on semiconductors and insulators", "design": {"substrate": "CdCN2", "film": "TaC", "fit": 1}, "method": "One abrupt interface between two stoichiometric slabs in vacuum, at 0 K, with the film strained to the substrate. Indices are on the axes of each space group's standard setting. Each crystal was relaxed beforehand in r²SCAN+rVV10 in VASP. The learned potential PET-MAD ranked its faces and endings, and with D3 chose the arrangement, and but for magnetic metals and some other magnets set the film's thinning and inner displacements and each slab's far face, which DFT holds as they are. r²SCAN+rVV10 in our DFT code (PAW, 480 eV, dipole correction) relaxed up to 6 Å on each side of the interface, and the same atoms of each slab alone, for up to three pairs of endings. The values are those of the pair with the highest work of separation less the cost of its two cuts, which is the potential's less what the bare slabs gain in DFT. Band edges are those of the unstrained bulk crystals in HSE06, plus any spin–orbit shift from r²SCAN in VASP, lined up by the atoms' potentials in each slab's middle, and followed to the interface along any field there.", "check_against_measurements": {"summary": "The barriers were compared with published measurements on 249 pairs, whatever face was measured and with a pair's two barriers related by its measured gap, and were 0.45 eV off for electrons and 0.53 for holes (root mean square), with the largest misses on wide gaps. Their differences between two substrates under one metal beat predicting none, though for electrons only narrowly without the gaps of over 5 eV, but those between two metals on one substrate didn't: they were 0.44 eV off against 0.38, though 70% of those measured at 0.2 eV or more had the right sign. The works were compared with those of 62 pairs, mostly from liquid drops on ceramics or glass and then raised by 28% (the median by which the solid metals' calculated surface energies exceed their liquids' measured surface tensions), and were 0.76 J/m² too high on average, most of all on nitrides, SiC and diamond, and their differences were worse than predicting none (1.04 against 0.54 J/m²). The dipole is unchecked. Where two metals' barriers were calculated to differ by 0.65 eV or more, the measured difference was typically a third of that, so a ranking of metals is the calculation's, and may not hold in real contacts. The 25 electron barriers that were calculated at 0.6 eV or less, with 1.5 eV or more for holes, were 0.5 eV too low on average. About a fifth of the library was added after this comparison: most of its magnets, ordered alloys and semimetals, every crystal of over 24 atoms, and those with Pr, Nd or a noble gas. Eleven electron barriers with those metals, seven of them Cr's, were then 0.77 eV off, or 0.43 without Cr on BN, which was 2.2 eV too low. Three more were stopped unfinished.", "properties": {"electron barrier": {"bar": "missed, with an error in a change of substrate of 0.63 eV, against a bar of 0.40 and 1.31 for predicting no change", "least_change_taken_as_resolved": "0.65 eV"}, "hole barrier": {"bar": "missed, with an error in a change of substrate of 0.80 eV, against a bar of 0.40 and 1.71 for predicting no change", "least_change_taken_as_resolved": "0.8 eV"}}, "failed": {"a barrier's change between two metals on one substrate": "an error of 0.44 eV, against a bar of 0.40 and 0.38 for predicting no change", "work of separation": "an error in a change of 1.04 J/m², against a bar of 0.45 and 0.54 for predicting no change"}}, "warnings": ["Nothing tests how far the two crystals would react in time, or whether this interface could be grown. Other faces, endings or oxygen contents can give very different values."], "caution": "Some of these results are doubtful; see the notes after them.", "substrate": {"formula": "CdCN2", "space_group": "R-3m", "lattice_lengths_A": [3.533, 3.533, 14.586], "face": "(11-20)", "cells_in_the_ending": 1, "outer_planes_before_relaxing": "CdCN₂, CdCN₂ at 1.8 Å", "on_the_relaxed_bare_face": "each element's outermost atom lies at a depth of 0.0 Å for C, 0.0 Å for N and 0.1 Å for Cd", "hse06_gap_eV": 3.6, "r2scan_rvv10_gap_without_spin_orbit_coupling_eV": 2.73, "spin_orbit_coupling_included": true, "bare_ionisation_energy_eV": 5.53, "bare_electron_affinity_eV": 1.93}, "film": {"formula": "TaC", "space_group": "Fm-3m", "lattice_lengths_A": [4.455, 4.455, 4.455], "face": "(100)", "cells_in_the_ending": 1, "outer_planes_before_relaxing": "TaC, TaC at 2.2 Å", "on_the_relaxed_bare_face": "each element's outermost atom lies at a depth of 0.0 Å for C and 0.2 Å for Ta", "note": "The lattice lengths are the unstrained crystal's, and the bare levels the strained film's.", "bare_work_function_eV": 3.67}, "fit": "9 cells of TaC(100) on 3 of CdCN₂(11-20), with [011] along [4-40-1], in 89.3 Å² and 240 atoms; the film is strained by +0.6% and −0.7% in the plane and +0.2% along its normal", "values": {"electron_barrier_eV": 1.46, "hole_barrier_eV": 2.13, "work_of_separation_J_per_m2": 1.1, "shortest_distance_across_A": 2.32, "interface_dipole_eV": 0.27}, "standard_errors": {}, "definitions": {"electron_barrier_eV": "The substrate's conduction edge less the Fermi level.", "hole_barrier_eV": "The Fermi level less the substrate's valence edge.", "work_of_separation_J_per_m2": "The energy to part the interface into two relaxed slabs, with the film still strained.", "shortest_distance_across_A": "The shortest distance between an atom of the substrate and one of the film.", "interface_dipole_eV": "How far joining raises the film's levels against the substrate's, from where a common vacuum level puts them."}, "search": ["the learned potential PET-MAD, with D3's dispersion, relaxed 32 placings, and has a work of separation of 1.11 J/m² for this one", "CdCN₂ ends, before relaxing and in one cell of its face, in CdCN₂, CdCN₂ at 1.8 Å", "TaC ends, before relaxing and in one cell of its face, in TaC, TaC at 2.2 Å"], "other_endings": [], "bonding": "shortest distance across 2.32 Å (Ta–N, the film's atom first); contacts within 1.17 times their covalent radii and 0.7 Å of both atoms' shortest: Ta–N 4.5 per nm² at 2.32–2.44 Å, C–Cd 3.4 per nm² at 2.35–2.45 Å, Ta–Cd 2.2 per nm² at 3.09 Å", "structure": {"cell_A": [[-7.64, 5.643, 0.0], [-8.178, -5.643, 0.0], [0.0, 0.0, 44.8]], "symbols": "Cd C N N Cd C N N Cd C N N Cd C N N Cd C N N Cd C N N Cd C N N Cd C N N Cd C N N Cd C N N Cd C N N Cd C N N Cd C N N Cd C N N Cd C N N Cd C N N Cd C N N Cd C N N Cd C N N Cd C N N Cd C N N Cd C N N Cd C N N Cd C N N Cd C N N Cd C N N Cd C N N Cd C N N Cd C N N Cd C N N Cd C N N Cd C N N Cd C N N Ta C Ta C Ta C Ta C Ta C Ta C Ta C Ta C Ta C Ta C Ta C Ta C Ta C Ta C Ta C Ta C Ta C Ta C Ta C Ta C Ta C Ta C Ta C Ta C Ta C Ta C Ta C Ta C Ta C Ta C Ta C Ta C Ta C Ta C Ta C Ta C Ta C Ta C Ta C Ta C Ta C Ta C Ta C Ta C Ta C Ta C Ta C Ta C Ta C Ta C Ta C Ta C Ta C Ta C", "substrate_atoms": 132, "positions_from_the_learned_potential_A": [[-5.27, -0.0, 6.99], [-9.09, 2.82, 6.78], [-8.07, 3.51, 6.79], [-10.1, 2.12, 6.79], [-6.45, 2.82, 8.41], [-7.9, 0.0, 8.59], [-6.82, 0.57, 8.6], [-3.71, -0.57, 8.61], [-5.27, 0.0, 10.34], [-9.09, 2.82, 10.28], [-7.97, 3.31, 10.28], [-10.22, 2.33, 10.28], [-6.46, 2.82, 12.05], [-7.91, 0.0, 12.05], [-6.77, 0.48, 12.05], [-3.77, -0.48, 12.05], [-5.27, 0.0, 13.82], [-9.09, 2.82, 13.82], [-7.96, 3.3, 13.82], [-10.23, 2.35, 13.82], [-6.46, 2.82, 15.58], [-7.91, 0.0, 15.58], [-6.77, 0.48, 15.58], [-3.77, -0.48, 15.58], [-5.27, 0.0, 17.35], [-9.09, 2.82, 17.35], [-7.96, 3.3, 17.35], [-10.23, 2.35, 17.35], [-6.46, 2.82, 19.12], [-7.91, 0.0, 19.12], [-6.77, 0.48, 19.12], [-3.77, -0.48, 19.12], [-5.27, 0.0, 20.85], [-9.1, 2.82, 20.94], [-7.97, 3.31, 20.94], [-10.22, 2.34, 20.94], [-6.54, 2.88, 22.71], [-7.91, -0.02, 22.65], [-6.81, 0.5, 22.7], [-3.74, -0.5, 22.7], [-10.46, -0.29, 24.32], [-9.09, 2.83, 24.47], [-8.19, 3.65, 24.51], [-10.0, 2.0, 24.51], [-15.81, -0.0, 6.99], [-11.99, -2.82, 6.78], [-10.98, -2.13, 6.79], [-4.83, 2.12, 6.79], [-9.36, -2.82, 8.41], [-2.63, 0.0, 8.59], [-1.55, 0.57, 8.6], [-14.26, -0.57, 8.61], [-15.82, 0.0, 10.34], [-3.82, 2.82, 10.28], [-10.87, -2.33, 10.28], [-4.95, 2.33, 10.28], [-9.36, -2.82, 12.05], [-2.64, 0.0, 12.05], [-1.5, 0.48, 12.05], [-14.32, -0.48, 12.05], [-8.18, -5.64, 13.82], [-12.0, -2.82, 13.82], [-10.86, -2.35, 13.82], [-4.95, 2.35, 13.82], [-9.36, -2.82, 15.58], [-2.64, 0.0, 15.58], [-1.5, 0.48, 15.58], [-14.32, -0.48, 15.58], [-8.18, -5.64, 17.35], [-12.0, -2.82, 17.35], [-10.86, -2.35, 17.35], [-4.95, 2.35, 17.35], [-9.36, -2.82, 19.12], [-2.64, 0.0, 19.12], [-1.5, 0.48, 19.12], [-14.32, -0.48, 19.12], [-15.78, -0.01, 20.84], [-3.87, 2.83, 20.87], [-10.94, -2.31, 20.76], [-4.99, 2.33, 20.97], [-9.36, -2.82, 22.42], [-2.63, 0.02, 22.65], [-1.52, 0.53, 22.58], [-14.32, -0.46, 22.74], [-5.27, 0.0, 24.31], [-4.07, 2.78, 24.2], [-11.18, -2.45, 23.84], [-5.19, 2.36, 24.58], [-10.54, -0.0, 6.99], [-6.72, -2.82, 6.78], [-5.71, -2.13, 6.79], [-7.74, -3.52, 6.79], [-11.73, 2.82, 8.41], [-13.17, 0.0, 8.59], [-12.09, 0.57, 8.6], [-8.98, -0.57, 8.61], [-10.54, 0.0, 10.34], [-6.73, -2.82, 10.28], [-5.6, -2.33, 10.28], [-7.85, -3.31, 10.28], [-4.09, -2.82, 12.05], [-13.18, 0.0, 12.05], [-12.05, 0.48, 12.05], [-9.04, -0.48, 12.05], [-10.55, 0.0, 13.82], [-6.73, -2.82, 13.82], [-5.59, -2.35, 13.82], [-7.86, -3.3, 13.82], [-4.09, -2.82, 15.58], [-13.18, 0.0, 15.58], [-12.05, 0.48, 15.58], [-9.04, -0.48, 15.58], [-10.55, 0.0, 17.35], [-6.73, -2.82, 17.35], [-5.59, -2.35, 17.35], [-7.86, -3.3, 17.35], [-4.09, -2.82, 19.12], [-13.18, 0.0, 19.12], [-12.05, 0.48, 19.12], [-9.04, -0.48, 19.12], [-10.58, 0.01, 20.84], [-6.68, -2.83, 20.87], [-5.56, -2.33, 20.98], [-7.79, -3.33, 20.76], [-11.65, 2.76, 22.71], [-13.18, -0.0, 22.75], [-12.04, 0.46, 22.75], [-9.03, -0.53, 22.58], [-8.26, -5.35, 24.31], [-6.48, -2.78, 24.21], [-5.37, -2.35, 24.58], [-7.55, -3.2, 23.84], [-14.12, -1.25, 37.8], [-11.91, -0.93, 38.02], [-5.61, 2.2, 35.66], [-5.95, 4.39, 35.74], [-14.13, -1.25, 33.49], [-8.16, 4.08, 33.49], [-5.61, 2.21, 31.24], [-5.95, 4.4, 31.29], [-5.99, 4.34, 29.07], [-5.62, 2.18, 28.99], [-5.58, 2.24, 26.79], [-14.11, -1.23, 26.73], [-12.25, 1.26, 37.8], [-10.03, 1.57, 38.02], [-11.91, -0.93, 35.66], [-12.25, 1.26, 35.74], [-12.25, 1.26, 33.49], [-6.82, -4.7, 33.49], [-11.92, -0.93, 31.25], [-12.25, 1.26, 31.29], [-12.21, 1.31, 29.07], [-11.93, -0.92, 29.05], [-11.94, -0.93, 27.01], [-12.27, 1.25, 26.74], [-2.73, -1.87, 37.8], [-8.16, 4.08, 38.02], [-10.04, 1.57, 35.66], [-2.73, -1.88, 35.74], [-2.73, -1.88, 33.49], [-4.94, -2.19, 33.49], [-10.04, 1.58, 31.23], [-2.74, -1.87, 31.29], [-10.39, 3.73, 29.06], [-10.02, 1.57, 28.99], [-10.07, 1.62, 26.83], [-2.75, -1.85, 26.77], [-9.03, -5.01, 37.8], [-6.82, -4.7, 38.02], [-8.16, 4.08, 35.66], [-0.86, 0.63, 35.74], [-9.03, -5.01, 33.49], [-3.07, 0.32, 33.49], [-8.16, 4.08, 31.23], [-9.03, -5.01, 31.28], [-0.84, 0.59, 29.09], [-8.18, 4.08, 28.99], [-8.12, 4.05, 26.83], [-9.03, -4.99, 26.66], [-7.15, -2.5, 37.8], [-4.94, -2.19, 38.02], [-6.82, -4.7, 35.66], [-7.16, -2.5, 35.74], [-7.16, -2.5, 33.49], [-9.37, -2.82, 33.49], [-6.82, -4.69, 31.25], [-7.16, -2.5, 31.31], [-7.1, -2.5, 29.12], [-14.45, 0.94, 29.05], [-14.44, 0.95, 27.01], [-7.18, -2.5, 26.85], [-5.28, 0.01, 37.8], [-3.06, 0.32, 38.02], [-4.94, -2.19, 35.66], [-5.28, 0.0, 35.74], [-5.28, 0.01, 33.49], [-7.49, -0.31, 33.49], [-4.94, -2.19, 31.24], [-5.28, 0.01, 31.28], [-5.28, 0.01, 29.08], [-4.94, -2.17, 28.99], [-4.97, -2.22, 26.79], [-5.28, 0.01, 26.7], [-11.58, -3.13, 37.8], [-9.37, -2.82, 38.02], [-3.07, 0.32, 35.66], [-3.4, 2.51, 35.74], [-11.58, -3.13, 33.49], [-5.61, 2.2, 33.49], [-3.07, 0.32, 31.24], [-11.58, -3.13, 31.31], [-3.45, 2.51, 29.12], [-3.06, 0.32, 29.03], [-3.04, 0.32, 26.98], [-11.55, -3.13, 26.85], [-9.7, -0.62, 37.8], [-7.49, -0.31, 38.02], [-9.37, -2.82, 35.66], [-9.7, -0.62, 35.74], [-9.7, -0.62, 33.49], [-11.91, -0.93, 33.49], [-9.37, -2.81, 31.24], [-9.71, -0.62, 31.28], [-9.72, -0.58, 29.09], [-9.37, -2.82, 29.04], [-9.36, -2.81, 26.99], [-9.71, -0.63, 26.66], [-7.82, 1.89, 37.8], [-5.61, 2.2, 38.02], [-7.49, -0.31, 35.66], [-7.83, 1.89, 35.74], [-7.83, 1.89, 33.49], [-10.04, 1.57, 33.49], [-7.49, -0.31, 31.24], [-7.82, 1.89, 31.29], [-7.81, 1.93, 29.06], [-7.5, -0.31, 29.03], [-7.51, -0.3, 26.98], [-7.8, 1.86, 26.77]], "relaxed_positions_A": [[-5.27, -0.0, 6.99], [-9.09, 2.82, 6.78], [-8.07, 3.51, 6.79], [-10.1, 2.12, 6.79], [-6.45, 2.82, 8.41], [-7.9, 0.0, 8.59], [-6.82, 0.57, 8.6], [-3.71, -0.57, 8.61], [-5.27, 0.0, 10.34], [-9.09, 2.82, 10.28], [-7.97, 3.31, 10.28], [-10.22, 2.33, 10.28], [-6.46, 2.82, 12.05], [-7.91, 0.0, 12.05], [-6.77, 0.48, 12.05], [-3.77, -0.48, 12.05], [-5.27, 0.0, 13.82], [-9.09, 2.82, 13.82], [-7.96, 3.3, 13.82], [-10.23, 2.35, 13.82], [-6.46, 2.82, 15.58], [-7.91, 0.0, 15.58], [-6.77, 0.48, 15.58], [-3.77, -0.48, 15.58], [-5.27, 0.0, 17.35], [-9.09, 2.82, 17.35], [-7.96, 3.3, 17.35], [-10.23, 2.35, 17.35], [-6.46, 2.82, 19.12], [-7.91, 0.0, 19.12], [-6.77, 0.48, 19.12], [-3.77, -0.48, 19.12], [-5.27, 0.0, 20.88], [-9.09, 2.82, 20.92], [-7.96, 3.29, 20.92], [-10.23, 2.36, 20.92], [-6.57, 2.88, 22.76], [-7.92, -0.02, 22.63], [-6.8, 0.48, 22.68], [-3.75, -0.48, 22.68], [-10.48, -0.27, 24.32], [-9.09, 2.82, 24.41], [-8.18, 3.64, 24.44], [-10.01, 2.01, 24.44], [-15.81, -0.0, 6.99], [-11.99, -2.82, 6.78], [-10.98, -2.13, 6.79], [-4.83, 2.12, 6.79], [-9.36, -2.82, 8.41], [-2.63, 0.0, 8.59], [-1.55, 0.57, 8.6], [-14.26, -0.57, 8.61], [-15.82, 0.0, 10.34], [-3.82, 2.82, 10.28], [-10.87, -2.33, 10.28], [-4.95, 2.33, 10.28], [-9.36, -2.82, 12.05], [-2.64, 0.0, 12.05], [-1.5, 0.48, 12.05], [-14.32, -0.48, 12.05], [-8.18, -5.64, 13.82], [-12.0, -2.82, 13.82], [-10.86, -2.35, 13.82], [-4.95, 2.35, 13.82], [-9.36, -2.82, 15.58], [-2.64, 0.0, 15.58], [-1.5, 0.48, 15.58], [-14.32, -0.48, 15.58], [-8.18, -5.64, 17.35], [-12.0, -2.82, 17.35], [-10.86, -2.35, 17.35], [-4.95, 2.35, 17.35], [-9.36, -2.82, 19.12], [-2.64, 0.0, 19.12], [-1.5, 0.48, 19.12], [-14.32, -0.48, 19.12], [-15.78, -0.01, 20.86], [-3.87, 2.82, 20.85], [-10.92, -2.32, 20.75], [-4.99, 2.34, 20.95], [-9.36, -2.82, 22.46], [-2.63, 0.02, 22.62], [-1.51, 0.52, 22.55], [-14.32, -0.45, 22.68], [-5.27, 0.0, 24.33], [-4.05, 2.77, 24.17], [-11.15, -2.43, 23.86], [-5.17, 2.35, 24.52], [-10.54, -0.0, 6.99], [-6.72, -2.82, 6.78], [-5.71, -2.13, 6.79], [-7.74, -3.52, 6.79], [-11.73, 2.82, 8.41], [-13.17, 0.0, 8.59], [-12.09, 0.57, 8.6], [-8.98, -0.57, 8.61], [-10.54, 0.0, 10.34], [-6.73, -2.82, 10.28], [-5.6, -2.33, 10.28], [-7.85, -3.31, 10.28], [-4.09, -2.82, 12.05], [-13.18, 0.0, 12.05], [-12.05, 0.48, 12.05], [-9.04, -0.48, 12.05], [-10.55, 0.0, 13.82], [-6.73, -2.82, 13.82], [-5.59, -2.35, 13.82], [-7.86, -3.3, 13.82], [-4.09, -2.82, 15.58], [-13.18, 0.0, 15.58], [-12.05, 0.48, 15.58], [-9.04, -0.48, 15.58], [-10.55, 0.0, 17.35], [-6.73, -2.82, 17.35], [-5.59, -2.35, 17.35], [-7.86, -3.3, 17.35], [-4.09, -2.82, 19.12], [-13.18, 0.0, 19.12], [-12.05, 0.48, 19.12], [-9.04, -0.48, 19.12], [-10.58, 0.01, 20.86], [-6.68, -2.82, 20.85], [-5.55, -2.34, 20.95], [-7.8, -3.32, 20.75], [-11.62, 2.76, 22.76], [-13.18, 0.0, 22.68], [-12.04, 0.45, 22.68], [-9.04, -0.51, 22.55], [-8.24, -5.37, 24.32], [-6.5, -2.77, 24.17], [-5.38, -2.34, 24.52], [-7.58, -3.21, 23.86], [-14.12, -1.25, 37.77], [-11.91, -0.93, 37.99], [-5.61, 2.2, 35.64], [-5.95, 4.39, 35.71], [-14.12, -1.25, 33.46], [-8.16, 4.08, 33.46], [-5.61, 2.2, 31.22], [-5.94, 4.4, 31.26], [-5.96, 4.37, 29.05], [-5.61, 2.19, 28.99], [-5.58, 2.24, 26.8], [-14.11, -1.25, 26.72], [-12.25, 1.26, 37.77], [-10.03, 1.57, 37.99], [-11.91, -0.94, 35.64], [-12.25, 1.26, 35.71], [-12.25, 1.26, 33.46], [-6.82, -4.7, 33.46], [-11.92, -0.94, 31.21], [-12.25, 1.26, 31.26], [-12.24, 1.28, 29.05], [-11.91, -0.93, 29.01], [-11.93, -0.92, 26.96], [-12.26, 1.26, 26.72], [-2.73, -1.87, 37.77], [-8.16, 4.08, 37.99], [-10.04, 1.57, 35.64], [-2.73, -1.88, 35.71], [-2.73, -1.88, 33.46], [-4.94, -2.19, 33.46], [-10.04, 1.57, 31.2], [-2.73, -1.87, 31.26], [-10.38, 3.75, 29.03], [-10.03, 1.58, 28.99], [-10.08, 1.6, 26.84], [-2.74, -1.87, 26.78], [-9.03, -5.01, 37.77], [-6.82, -4.7, 37.99], [-8.16, 4.08, 35.64], [-0.86, 0.63, 35.71], [-9.03, -5.01, 33.46], [-3.07, 0.32, 33.46], [-8.15, 4.08, 31.2], [-9.03, -5.01, 31.25], [-0.85, 0.6, 29.04], [-8.16, 4.07, 28.99], [-8.11, 4.05, 26.84], [-9.04, -4.99, 26.61], [-7.15, -2.5, 37.77], [-4.94, -2.19, 37.99], [-6.82, -4.7, 35.64], [-7.16, -2.5, 35.71], [-7.15, -2.5, 33.46], [-9.37, -2.82, 33.46], [-6.81, -4.69, 31.21], [-7.16, -2.5, 31.27], [-7.13, -2.49, 29.07], [-14.46, 0.94, 29.01], [-14.44, 0.94, 26.96], [-7.17, -2.51, 26.83], [-5.28, 0.01, 37.77], [-3.06, 0.32, 37.99], [-4.94, -2.19, 35.64], [-5.28, 0.0, 35.71], [-5.28, 0.01, 33.46], [-7.49, -0.31, 33.46], [-4.95, -2.19, 31.22], [-5.28, 0.01, 31.25], [-5.28, 0.01, 29.03], [-4.94, -2.18, 28.99], [-4.98, -2.23, 26.8], [-5.28, 0.0, 26.69], [-11.58, -3.13, 37.77], [-9.36, -2.82, 37.99], [-3.07, 0.32, 35.64], [-3.4, 2.51, 35.71], [-11.58, -3.13, 33.46], [-5.61, 2.2, 33.46], [-3.06, 0.32, 31.21], [-11.58, -3.13, 31.27], [-3.43, 2.5, 29.07], [-3.07, 0.31, 28.99], [-3.04, 0.31, 26.93], [-11.56, -3.13, 26.83], [-9.7, -0.62, 37.77], [-7.49, -0.31, 37.99], [-9.37, -2.82, 35.64], [-9.7, -0.62, 35.71], [-9.7, -0.62, 33.46], [-11.91, -0.94, 33.46], [-9.37, -2.82, 31.21], [-9.7, -0.62, 31.25], [-9.7, -0.59, 29.04], [-9.37, -2.82, 29.0], [-9.37, -2.82, 26.93], [-9.7, -0.64, 26.61], [-7.82, 1.89, 37.77], [-5.61, 2.2, 37.99], [-7.49, -0.31, 35.64], [-7.83, 1.88, 35.71], [-7.82, 1.89, 33.46], [-10.04, 1.57, 33.46], [-7.49, -0.31, 31.21], [-7.83, 1.88, 31.26], [-7.81, 1.9, 29.03], [-7.49, -0.3, 28.99], [-7.51, -0.3, 26.93], [-7.81, 1.88, 26.78]], "largest_force_eV_per_A": 0.24}, "notes_on_the_results": {"known_limit": "Against measurements of liquid metals on crystals with a gap, this method's works of separation did worse than predicting no change. They are those of ideal, clean faces, and can be many times the measured ones, above all on diamond, SiC and nitrides. Our DFT code often warns that a k-mesh, which is shifted off Γ, lacks the crystal's symmetry. For 107 bulk crystals with that warning, the HSE06 gaps were within 0.1 eV of VASP's. Its effect on the slabs is untested. "}, "run_times": ["structure search with the learned potential PET-MAD and D3 (240 atoms): 770 s on 16 vCPUs (AMD EPYC).", "r²SCAN+rVV10 potentials and edges of a bulk crystal in our DFT code (4 atoms): 4 s on 16 vCPUs (AMD EPYC).", "HSE06 band edges of a bulk crystal in our DFT code (4 atoms): 6 s on 16 vCPUs (AMD EPYC).", "r²SCAN+rVV10 relaxation of a slab in our DFT code, 3 runs (108 to 240 atoms): 43 to 847 s each on 16 vCPUs (AMD EPYC).", "r²SCAN+rVV10 single point of a slab in our DFT code (240 atoms): 258 s on 60 vCPUs (AMD EPYC).", "r²SCAN+rVV10 single point of a slab in our DFT code, 2 runs (108 to 132 atoms): 35 to 140 s each on 16 vCPUs (AMD EPYC)."]}